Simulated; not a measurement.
{"subject": "The ideal tensile strength of the Σ5 (210)[001] symmetric tilt boundary of Cu (fcc), with Ru in place of Cu", "series": ["Tensile strength of the Σ5 (210)[001] symmetric tilt boundary of Cu (fcc) with guests, at 7.0 atoms per nm²", "Tensile strength of grain boundaries of Cu (fcc) with Ru"], "method": "Plane-wave PAW DFT in VASP 6.6.1 (our patched build, which its runs name), at 0 K, without vibrations or spin–orbit coupling. A periodic bicrystal is stretched along its boundaries' normal, with its width held at the bulk's and no shear strain, and its atoms are relaxed at each step. The strength is the highest normal stress on that path. r²SCAN, PBEsol and RPBE each have a path of their own, on their own lattice and with their own random shaking. The cell is too small for a crack or a dislocation to start locally, so this is an ideal strength, far above a real one. The cell has 30 sites, is 3.6 Å across at its narrowest, and has two equivalent boundaries about 12 Å apart. Their starting form was proposed by a search on potentials, relaxed by DFT in our DFT code, and scaled to VASP's lattice. Strains count from that clean cell's height. Each boundary has one Ru atom for every 0.14 nm², started at the site that was lowest for it in a wider cell, though another may be lower at this coverage. Whether so much would gather there isn't tested. A large guest's path starts compressed, and that of a small one on a site may start stretched. The clean boundary is pulled in the same cell, which may be wider than its smallest repeat, and so weaker. The steps are of 3% strain, until the stress has fallen by a fifth, or for three steps after its highest. A bicrystal goes on past such a fall while it has slid more than it has opened, and for up to six steps after its highest while its stress is rising again. Two more, of 1.5% and 0.75%, then start from the highest point so far, and from any earlier peak that it fell a fifth from. Each step's start is shaken by 0.02 Å, and relaxed without symmetry, by an optimiser of ours, to 0.008 eV/Å, or until its stress is 30% under the highest. So a stress that is marked as not fully relaxed shows only where we stopped, and might have fallen to nothing. No test for saddles follows, and the highest point usually lies slightly past an instability. The datasets are Cu and Ru_pv, the cutoff is 450 eV, and the Gaussian smearing is 0.15 eV. The bicrystal's mesh is 9×7×1. Stresses are corrected for the basis's own (Pulay) stress, which was found from the bulk's energies, and is +0.9 GPa in r²SCAN. The k-points that are listed for the lattice's runs are counted before the crystal's symmetry reduced them. At each step the guests start with large parallel moments, from a rough run with a Hubbard U, which the path itself doesn't have.", "known_errors": "In our tests, other shaking and a finer k-mesh changed 15 strengths of six boundaries by a median 2%, but one by over 10% (Cu with Bi), and moved Cu's stresses before the peak by up to 9% of its strength, and Al's by about 5%. Merely rerunning an Ir boundary that rearranges changed its strength by up to 12%. Doubling the cell's narrow side lowered the strength of Mo's Σ5 (310) by 11%, and made the Σ3 (111) of Mo and W give way sooner too, but didn't change that of NiAl's Σ5 (310). A second code, our DFT code, with the unstretched cell's height and shear relaxed, gave seven r²SCAN strengths from 5% lower to 0.5% higher. ", "lab_check": "This sort passed its lab check, of the sign of a guest's effect in metals, but with no margin. By the median of two or three boundaries, r²SCAN had the right sign for 36 of 37 pairs of guest and metal that mechanical tests find embrittled, and for 4 of 6 that they find strengthened. Three of those six changes are within 2% of zero, and it wrongly has Th weaken Ir by about 30%. Two more pairs had too few values. Most of the measurements are loose, and the strengths' sizes are unchecked.", "the_clean_boundary": {"strain_percent_and_stress_GPa": {"r²SCAN": [[0.0, 0.1], [3.0, 5.1], [6.0, 9.4], [9.0, 12.8], [12.0, 15.6], [15.0, 17.8], [16.5, 18.8], [17.25, 19.2], [18.0, 10.7, "not fully relaxed"]], "PBEsol": [[0.0, 0.2], [3.0, 5.4], [6.0, 9.8], [9.0, 13.3], [12.0, 16.2], [15.0, 18.5], [18.0, 20.2], [21.0, 21.4], [21.75, 14.6, "not fully relaxed"], [22.5, 15.1, "not fully relaxed"], [24.0, 14.5, "not fully relaxed"]], "RPBE": [[0.0, -0.2], [3.0, 3.8], [6.0, 7.1], [9.0, 9.7], [12.0, 11.7], [15.0, 13.4], [18.0, 14.8], [18.75, 9.6, "not fully relaxed"], [19.5, 9.9, "not fully relaxed"], [21.0, 9.8, "not fully relaxed"]]}, "strength_GPa": {"r²SCAN": 19.2, "PBEsol": 21.4, "RPBE": 14.8}, "r²SCAN_at_the_highest_stress": {"mean_sideways_stress_GPa": 13.2, "shear_stress_on_the_plane_GPa": 0.0}, "r²SCAN_structures": {"most_stretched_bond": {"atoms": "Cu–Cu", "length_A": {"at_0_percent": 2.66, "at_the_highest_stress": 3.28}, "its_nearer_atom_from_a_boundary_A": 0.0}, "roomiest_hole": {"at_0_percent": {"radius_to_the_nearest_nucleus_A": 2.0, "that_atom's_first_distance_from_a_boundary_A": 2}, "at_the_highest_stress": {"radius_to_the_nearest_nucleus_A": 2.3, "that_atom's_first_distance_from_a_boundary_A": 0}, "at_18_percent_not_fully_relaxed": {"radius_to_the_nearest_nucleus_A": 2.9, "that_atom's_first_distance_from_a_boundary_A": 2}}, "largest_sideways_slip_between_neighbours_A": {"at_the_highest_stress": 0.1, "at_18_percent_not_fully_relaxed": 0.7}}}, "the_boundary_with_Ru": {"strain_percent_and_stress_GPa": {"r²SCAN": [[0.0, -1.6], [3.0, 4.5], [6.0, 9.4], [9.0, 13.2], [12.0, 16.0], [15.0, 18.2], [18.0, 19.9], [21.0, 21.1], [24.0, 21.9], [27.0, 22.2], [28.5, 22.3], [29.25, 22.2], [30.0, 14.9, "not fully relaxed"]], "PBEsol": [[0.0, -1.1], [3.0, 5.4], [6.0, 10.7], [9.0, 14.7], [12.0, 17.6], [15.0, 19.8], [18.0, 21.3], [21.0, 22.5], [24.0, 23.1], [27.0, 23.3], [28.5, 23.3], [29.25, 23.3], [30.0, 16.0, "not fully relaxed"]], "RPBE": [[0.0, -0.5], [3.0, 4.3], [6.0, 8.1], [9.0, 10.9], [12.0, 13.0], [15.0, 14.5], [18.0, 15.7], [21.0, 16.5], [24.0, 16.9], [27.0, 17.0], [27.75, 17.0], [28.5, 11.6, "not fully relaxed"], [30.0, 12.0, "not fully relaxed"]]}, "strength_GPa": {"r²SCAN": 22.3, "PBEsol": 23.3, "RPBE": 17.0}, "r²SCAN_at_the_highest_stress": {"mean_sideways_stress_GPa": 17.1, "shear_stress_on_the_plane_GPa": 0.0, "largest_moment_in_a_PAW_sphere_muB": 2.2}, "r²SCAN_structures": {"most_stretched_bond": {"atoms": "Cu–Cu", "length_A": {"at_0_percent": 2.42, "at_the_highest_stress": 3.26}, "its_nearer_atom_from_a_boundary_A": 1.2}, "roomiest_hole": {"at_0_percent": {"radius_to_the_nearest_nucleus_A": 2.0, "that_atom's_first_distance_from_a_boundary_A": 2}, "at_the_highest_stress": {"radius_to_the_nearest_nucleus_A": 2.3, "that_atom's_first_distance_from_a_boundary_A": 1}, "at_30_percent_not_fully_relaxed": {"radius_to_the_nearest_nucleus_A": 3.1, "that_atom's_first_distance_from_a_boundary_A": 2}}, "largest_sideways_slip_between_neighbours_A": {"at_the_highest_stress": 0.2, "at_30_percent_not_fully_relaxed": 0.4}}}, "result": {"strength_GPa": {"r²SCAN": 22.3, "PBEsol": 23.3, "RPBE": 17.0}, "change_from_the_clean_boundary_percent": {"r²SCAN": 16.2, "PBEsol": 9.2, "RPBE": 14.9}, "agreement": "The methods span 27% of the highest strength. In r²SCAN and RPBE it's stronger than the clean boundary. In PBEsol it's within 10% of the clean boundary, which is too close to tell."}, "structure": {"about": "The bicrystal at its highest stress, relaxed in r²SCAN, in Cartesian Å. Its boundaries began near 0.5 and 0.0 of its height.", "cell": [[3.583, 0.0, 0.0], [-1.791, 4.006, 0.0], [0.0, 0.0, 31.785]], "atoms": ["Cu 0.92 2.55 1.36", "Cu 2.71 0.89 2.37", "Cu -0.87 3.26 3.45", "Cu 0.92 1.64 4.45", "Cu 0.92 4.03 5.48", "Cu -0.88 2.41 6.45", "Cu 0.91 0.80 7.47", "Cu 0.91 3.20 8.45", "Cu 2.70 1.58 9.46", "Cu 0.91 -0.03 10.44", "Cu 0.90 2.36 11.45", "Cu 2.70 0.74 12.46", "Cu -0.89 3.11 13.53", "Cu 0.90 1.45 14.53", "Cu 0.90 1.44 17.21", "Cu -0.89 3.11 18.25", "Cu 2.70 0.74 19.33", "Cu 0.90 2.36 20.34", "Cu 0.90 -0.03 21.36", "Cu 2.70 1.59 22.34", "Cu 0.91 3.20 23.36", "Cu 0.91 0.81 24.34", "Cu -0.88 2.42 25.35", "Cu 0.92 4.03 26.34", "Cu 0.92 1.64 27.36", "Cu -0.87 3.26 28.37", "Cu 2.71 0.89 29.44", "Cu 0.92 2.56 30.46", "Ru 2.69 -0.19 15.87", "Ru -0.87 4.19 31.81"]}, "run_times": ["r²SCAN stresses of the perfect crystal, for its lattice, in VASP (1 atoms): 138 s on 16 vCPUs (AMD EPYC).", "PBEsol stresses of the perfect crystal, for its lattice, in VASP (1 atoms): 50 s on 16 vCPUs (AMD EPYC).", "RPBE stresses of the perfect crystal, for its lattice, in VASP (1 atoms): 86 s on 16 vCPUs (AMD EPYC).", "r²SCAN relaxation in VASP, 22 runs (30 atoms): 1,199 to 13,022 s each on 32 vCPUs (AMD EPYC, Intel Xeon).", "PBEsol relaxation in VASP, 24 runs (30 atoms): 342 to 9,272 s each on 32 vCPUs (AMD EPYC, Intel Xeon).", "RPBE relaxation in VASP, 23 runs (30 atoms): 472 to 7,309 s each on 32 vCPUs (AMD EPYC, Intel Xeon)."]}